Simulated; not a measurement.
{"formula": "TlTa3O6(SeO3)2", "space_group": "P-3m1", "property": "effective masses", "method": {"name": "r²SCAN without spin–orbit coupling or phonons, as the bare bands' conductivity masses, averaged over each edge's carriers at 300 K", "program": "The DFT code and BoltzTraP2 26.3.1", "known_error": "In our tests against HSE06 with spin–orbit coupling, r²SCAN's mean masses were 8% off for the electrons of 12 semiconductors and 13% off for the holes of nine, which were mostly too light."}, "notes": ["A carrier's mass is the harmonic mean over directions.", "The distance to the next band is the least at one k-point, among the states within 0.1 eV of the edge.", "Spin–orbit coupling on its heavy atoms can change the masses markedly.", "Values are capped at 50 mₑ. A heavier mass is only rough, and the interpolation's noise can make it far too light.", "The remaining notes are on the crystal's structure and ground state.", "In a wide-gap oxide of Ti, V, Nb, Ta, Mo or W, the gap in r²SCAN is typically 0 to 15% below the measured edge of absorption, by our tests."], "values": {"electron_mass_mₑ": 1.2, "electron_masses_by_direction_mₑ": {"in the ab plane": 0.82, "along c": "over 50"}, "electron_density_of_states_mass_mₑ": 2.2, "effective_density_of_conduction_states_at_300_K_per_cm3": 8.4e+19, "conduction_bottom_at": "A", "distance_to_the_next_conduction_band_eV": 0.14, "hole_mass_mₑ": 3.0, "hole_masses_by_direction_mₑ": {"in the ab plane": 2.0, "along c": "over 50"}, "hole_density_of_states_mass_mₑ": 3.9, "effective_density_of_valence_states_at_300_K_per_cm3": 1.9e+20, "valence_top_at": "Γ", "distance_to_the_next_valence_band_eV": 0.04}, "structure": {"cell": {"a": 5.542, "c": 10.209}, "sites": [["Tl", "1a", 0, 0, 0], ["Ta", "1b", 0, 0, 0.5], ["Ta", "2d", "1/3", "2/3", 0.2923], ["Se", "2d", "1/3", "2/3", 0.7616], ["O", "6i", 0.1658, 0.8342, 0.3868], ["O", "6i", 0.4927, 0.5073, 0.838]], "relaxed_in": "r²SCAN", "starting_structure": "a guess, made by putting other elements into another crystal's structure, and relaxing or resizing it with learned potentials"}, "ground_state": {"method": "r²SCAN", "program": "dft", "energy_above_hull_meV_per_atom": 0, "magnetic_order": "none"}, "notes_on_the_results": {"notes": ["The conduction band comes within 0.02 eV of its bottom at Γ too.", "Electrons, whose edge lies at A: 0.82 mₑ in the ab plane and over 280 along c, with a harmonic mean of 1.23. Their band comes within 0.02 eV of that edge at Γ, where the gap counts as direct. Their density-of-states mass, with all bands and valleys, is 2.24 mₑ. At the edge's own wavevector, the next band lies 0.19 eV higher. Among the states within 0.1 eV of the edge, that vertical distance falls to about 0.14 eV.", "Holes, whose edge lies at Γ: 2.01 mₑ in the ab plane and 160 along c, with a harmonic mean of 2.99. Their density-of-states mass, with all bands and valleys, is 3.90 mₑ. At the edge's own wavevector, the next band lies 0.17 eV lower. Among the states within 0.1 eV of the edge, that vertical distance falls to about 0.04 eV."]}, "run_times": {"this_property": ["r²SCAN single point with band energies, 2 runs (18 atoms, 48 k-points): 7 s (bands at 2 k-points) and 9 s (bands at 31 k-points) on 4 vCPUs (AMD EPYC).", "r²SCAN single point with band energies, 4 runs (18 atoms, 48 k-points): from 8 s (bands at 180 k-points) to 23 s (bands at 320 k-points) on 16 vCPUs (AMD EPYC), summing to 54 s.", "BoltzTraP2, band interpolation and Boltzmann transport (18 atoms, 9 bands, 448 irreducible k-points): 5 s on 4 vCPUs (Intel Xeon).", "Together these used 16 vCPU-minutes."]}}